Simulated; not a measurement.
{"property": "nucleation of a metal on a surface: a small cluster, flat against heaped", "metal": "Nb", "atoms": 3, "substrate": "bare rutile TiO₂(110)", "series": ["Nb clusters on bare rutile TiO₂(110), by the number of atoms", "Clusters of 3 atoms on bare rutile TiO₂(110), by the metal", "Clusters of 3 Nb atoms, by the substrate"], "slab": "The slab was cut from the bulk crystal, with 3 trilayers, of which the lowest is held. Its back has split water, which stands in for the crystal below. Its cell has 126 atoms. Binding on this face swings with the number of layers. The slab's highest filled level lies in its lower half, about 0.3 eV inside the upper half's gap.", "method": "Plane-wave PAW DFT, with a dipole correction, a 2×2 k-mesh and 0.03 eV of Gaussian smearing, from which the energies are extrapolated to none. r²SCAN+rVV10 (cutoff 570 eV) chose the structures. PBEsol (510 eV) and rev-vdW-DF2 (510 eV) relaxed those again wherever they give a value, with no wider search. All are on r²SCAN+rVV10's lattice. In the DFT code each final energy had a search for lower electronic states with collinear spins, which doesn't try every magnetic order. There is no spin–orbit, zero-point or thermal term, and no vibrations were calculated. The free atom is in each method's lowest state, which needn't be the real atom's.", "search": "The learned potentials PET-MAD-S v1.6.0 and PET-OMat-S v1.0.0 (with D3) and a third one relaxed 370 random, grown and altered starts, and any that split or came within 4.3 Å of its periodic image was dropped. r²SCAN+rVV10 at 450 eV on a 1×1 k-mesh shifted off Γ began to relax 20 of their low structures, and went on with 6, of which 4 had the full settings. A potential also chose some of the relaxations' steps, but every structure here ends on DFT's own forces (at most 0.06 eV/Å, or 0.08 in the other relaxed methods).", "definitions": "A cluster is heaped if an atom sits on top of others, or stands over 1.2 Å above one and clearly further from the slab, so an upright one counts. Any other is called flat, and can be tilted, puckered or even three-dimensional. Either may be a saddle. One under which a bond of the slab has parted counts apart, as reacted. Reactions, alloying and defects weren't searched for. But for their difference, the energies are of the lower of flat and heaped, and a positive binding is a gain.", "known_errors": "This method missed our own marks against measurements. In r²SCAN+rVV10, dimers' binding on metals had a median error of 47% (0.09 eV; always guessing the measured median gives 34%), too strong in 6 of 14, with the right sign in 10 of 11 changes over 0.1 eV. Lone atoms' binding, nearly all on metals, had a median error of 26% (0.53 eV; always guessing the measured median gives 15%), too strong in 21 of 26, with the right sign in 48 of 62 changes over 0.1 eV. Whether the flat cluster of six is the lower gave the observed wetting in 50 of 59 pairs, and wrongly said 'wets' in 9 and 'does not wet' in 0, while guessing that metals alone are wetted gets 50. No nitride, silica or passivated face was among these. A search of twice the effort from another seed, on 25 random pairs of this sort, ended over 0.1 eV lower for 8 of 129 structures and as much higher for 1 (by at most 1.2 eV, or 11% of that one's binding against free atoms). It found 6 forms that the first hadn't, and missed 3. With a denser mesh (and a metal one layer thicker) or a wider sheet, the binding per atom of 12 clusters of four against free atoms moved by at most 0.09 eV (2%). Heaped less flat moved by at most 0.11 eV (10% of its mean size), but for one case whose new search missed the lowest heap, by 2.0 eV.", "doubts": ["Some of these results are doubtful; see the notes after them."], "energies_eV": {"heaped less flat, for the whole cluster (positive if flat is lower)": {"r²SCAN+rVV10": 1.48, "PBEsol": 1.23, "rev-vdW-DF2": 0.96}, "binding per atom, against lone adatoms": {"r²SCAN+rVV10": 0.4}, "binding of the last atom, against a lone adatom": {"r²SCAN+rVV10": 0.47}, "energy per atom over the bulk metal": {"r²SCAN+rVV10": 1.63, "PBEsol": 1.72, "rev-vdW-DF2": 1.68}, "binding per atom, against free atoms": {"r²SCAN+rVV10": 5.13, "PBEsol": 5.99, "rev-vdW-DF2": 5.66}}, "agreement_on_the_sign": {"heaped less flat, for the whole cluster (positive if flat is lower)": "all 3 methods agree"}, "reacted_over_the_lowest_intact_in_r²SCAN+rVV10_eV": -1.08, "structures_in_r²SCAN+rVV10": {"surface_cell_ang": [[10.97, 0.0], [3.31, 10.46]], "flat": {"shape": "planar", "raised_atoms": 0, "distances_between_neighbours_ang": [2.61, 2.75], "each_atom's_nearest_in_the_slab_ang": ["O 2.04, O 2.16, O 2.23", "O 2.01, O 2.23, O 2.24", "O 2.01, O 2.06"], "heights_over_the_clean_slab's_highest_atom_but_H_ang": [0.65, 0.65, 0.82], "largest_move_of_a_slab_atom_but_H_ang": 0.4, "bader_charge_e": 2.89, "atoms'_Hirshfeld_moments_muB": [1.4, 0.6, -1.3], "moment_of_the_cell_muB": -0.3, "work_function_eV": 3.7, "binding_within_the_cluster_lifted_off_and_frozen_eV": 4.4, "binding_of_that_frozen_cluster_to_the_slab_eV": 10.98, "distance_to_its_periodic_image_ang": 7.2, "atoms_from_its_middle_ang": ["Nb -0.44 2.05 -0.06", "Nb 1.20 -0.16 -0.06", "Nb -0.76 -1.89 0.11"], "nearest_slab_atoms_ang": ["O 1.05 -2.31 -0.65", "O 1.17 -0.08 -2.06", "O -0.33 2.05 -2.09", "O -1.27 -1.84 -1.88", "O -2.43 2.56 -0.69", "O -0.19 4.19 -0.64", "O 3.29 -0.65 -0.68", "O -1.18 -4.06 -0.62", "Ti -0.84 0.11 -1.94", "Ti -0.03 -3.53 -2.08", "Ti 1.66 1.94 -1.98", "Ti 2.46 -1.72 -2.08", "Ti -1.57 3.68 -2.14"]}, "heaped": {"shape": "planar", "raised_atoms": 1, "distances_between_neighbours_ang": [2.2, 2.73, 2.98], "each_atom's_nearest_in_the_slab_ang": ["O 2.13, O 2.27, O 2.27", "O 4.05", "O 2.02, O 2.02, O 2.07"], "heights_over_the_clean_slab's_highest_atom_but_H_ang": [0.76, 2.66, 0.66], "largest_move_of_a_slab_atom_but_H_ang": 0.47, "bader_charge_e": 2.14, "atoms'_Hirshfeld_moments_muB": [0.2, 1.8, 0.7], "moment_of_the_cell_muB": 2.4, "work_function_eV": 3.76, "binding_within_the_cluster_lifted_off_and_frozen_eV": 6.2, "binding_of_that_frozen_cluster_to_the_slab_eV": 7.7, "distance_to_its_periodic_image_ang": 9.5, "atoms_from_its_middle_ang": ["Nb -0.80 1.10 -0.60", "Nb -0.15 0.20 1.30", "Nb 0.96 -1.30 -0.70"], "nearest_slab_atoms_ang": ["O 0.61 -3.20 -1.30", "O 2.87 -1.54 -1.30", "O 0.76 -1.03 -2.74", "O -0.76 1.04 -2.72", "O -2.89 1.61 -1.33", "O -0.66 3.25 -1.32", "Ti 1.98 -2.70 -2.87", "Ti -1.97 2.70 -2.76", "Ti -1.27 -0.92 -2.75", "Ti 1.26 0.94 -2.75"]}, "reacted": {"shape": "planar", "distances_between_neighbours_ang": [2.83, 3.07], "each_atom's_nearest_in_the_slab_ang": ["O 1.92, O 2.02, O 2.07", "O 1.91, O 2.04, O 2.07", "O 2.02, O 2.02, O 2.03"], "heights_over_the_clean_slab's_highest_atom_but_H_ang": [0.74, 0.71, 0.58], "slab_bonds_parted": {"O–Ti": 2}, "largest_move_of_a_slab_atom_but_H_ang": 2.34, "bader_charge_e": 3.78, "atoms'_Hirshfeld_moments_muB": [0.8, 0.0, 0.4], "moment_of_the_cell_muB": 2.5, "work_function_eV": 3.71, "distance_to_its_periodic_image_ang": 6.7, "atoms_from_its_middle_ang": ["Nb 0.70 2.19 0.06", "Nb -1.26 0.14 0.03", "Nb 0.55 -2.33 -0.10"], "nearest_slab_atoms_ang": ["O -0.50 1.35 1.31", "O 1.23 4.02 -0.58", "O 0.14 -4.25 -0.58", "O 2.50 -2.55 -0.59", "O 0.41 -2.08 -2.11", "O -1.19 -0.06 -1.99", "O 1.34 1.82 -1.87", "O -3.18 0.58 -0.60", "Ti 1.59 -3.72 -2.08", "Ti 0.09 3.47 -2.22", "Ti -2.45 1.55 -2.15", "Ti 0.83 -0.10 -1.92", "Ti -1.59 -2.09 -2.06"]}}, "lone_adatom": {"binding_against_the_free_atom_eV": {"r²SCAN+rVV10": 4.73}, "in_r²SCAN+rVV10": {"each_atom's_nearest_in_the_slab_ang": ["O 1.86, O 1.86, O 2.04"], "heights_over_the_clean_slab's_highest_atom_but_H_ang": [0.71], "largest_move_of_a_slab_atom_but_H_ang": 0.56, "bader_charge_e": 1.68, "atoms'_Hirshfeld_moments_muB": [0.8], "moment_of_the_cell_muB": 1.6, "work_function_eV": 4.21}}, "free_atom's_unpaired_electrons": {"r²SCAN+rVV10": 5.0, "PBEsol": 5.0, "rev-vdW-DF2": 5.0, "HSE06+D3(BJ)": 5.0}, "bulk_metal_cohesive_energy_eV": {"r²SCAN+rVV10": 6.76, "PBEsol": 7.7, "rev-vdW-DF2": 7.34}, "clean_slab_in_r²SCAN+rVV10": {"band_edges_from_the_vacuum_on_a_2x2_mesh_through_Gamma_eV": [-7.53, -5.3]}, "other_runs": "Those of the lone adatom, the clean slab and the other references are in this pair's record of two atoms, and each smaller cluster's in its own.", "notes_on_the_results": {"doubts": ["With 1, 2 and 3 Nb a reacted structure lies lower in r²SCAN+rVV10, so the intact ones that the energies use are only metastable.", "The program questioned the state or energy of the lone adatom in HSE06+D3(BJ) (changed_filling, excitonic_instability), the flat cluster of 2 in HSE06+D3(BJ) (excitonic_instability), the free atom in PBEsol (fractionally_occupied_shell) and the free atom in rev-vdW-DF2 (fractionally_occupied_shell)."]}, "run_times": ["relaxations with a learned potential, and not DFT, 4 runs (129 atoms): 1 to 23 s each on one shared H100.", "search for a cluster's structures on the learned potential PET-MAD-S v1.6.0 (129 atoms): 716 s on 8 vCPUs (AMD EPYC).", "search for a cluster's structures on the learned potential PET-OMat-S v1.0.0 (129 atoms): 864 s on 8 vCPUs (AMD EPYC).", "r²SCAN+rVV10 points of a first look at a cluster, in the DFT code, 10 runs (129 atoms): 18 to 22 s each on one H100.", "r²SCAN+rVV10 points of a first look at a cluster (first steps chosen on PET-OMat-S v1.0.0, corrected to them), in the DFT code, 7 runs (129 atoms): 27 to 37 s each on one H100.", "r²SCAN+rVV10 points of a first look at a cluster (first steps chosen on PET-MAD-S v1.6.0, corrected to them), in the DFT code, 3 runs (129 atoms): 28 to 32 s each on one H100.", "r²SCAN+rVV10 points that relax a cluster (first steps chosen on PET-MAD-S v1.6.0, corrected to them), in the DFT code, 3 runs (129 atoms): 41 to 59 s each on one H100.", "r²SCAN+rVV10 points that relax a cluster (first steps chosen on PET-OMat-S v1.0.0, corrected to them), in the DFT code, 3 runs (129 atoms): 77 to 91 s each on one H100.", "r²SCAN+rVV10 points that relax a cluster, with the search for lower states (first steps chosen on PET-MAD-S v1.6.0, corrected to them), in the DFT code, 3 runs (129 atoms): 82 to 106 s each on one H100.", "r²SCAN+rVV10 points that relax a cluster, with the search for lower states (first steps chosen on PET-OMat-S v1.0.0, corrected to them), in the DFT code (129 atoms): 120 s on one H100.", "PBEsol points that relax a cluster, with the search for lower states (first steps chosen on PET-MAD-S v1.6.0, corrected to them), in the DFT code, 2 runs (129 atoms): 92 to 100 s each on one H100.", "rev-vdW-DF2 points that relax a cluster, with the search for lower states (first steps chosen on PET-MAD-S v1.6.0, corrected to them), in the DFT code, 2 runs (129 atoms): 87 to 92 s each on one H100.", "r²SCAN+rVV10 single points of a cluster lifted off its slab, with the search for lower states, in the DFT code, 2 runs (3 atoms): 18 to 21 s each on one H100."]}